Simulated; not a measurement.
{"formula": "La4Au5Zn3", "space_group": "Pm", "property": "Bader charges", "method": {"name": "r²SCAN, with Bader's analysis of the density", "program": "our DFT code", "known_error": "In our tests on over 100 crystals, our DFT code's and VASP's mean charges of an element differed by 0.01 e in the median, and by about 0.3 e at most, in perchlorates, where our DFT code's match a calculation with all the electrons."}, "notes": ["Sites are numbered by element in the order of the structure's list, and are given only where an element's atoms differ by 0.05 e or more.", "A Bader charge is not an oxidation state: in a salt it's usually smaller, and in an alloy it also counts how the atoms share the space.", "Our own script averages the atoms' charges, and gives any maximum of the density on a bond between two like atoms of a non-metal or metalloid to those atoms.", "Electrons between the atoms, as in an electride, count as an atom's unless the density has a maximum there.", "The values leave out spin–orbit coupling."], "values": {"mean_charges_e": {"La": 1.55, "Au": -1.18, "Zn": -0.09}, "charges_of_unlike_sites_e": {"Au1": -1.32, "Au2": -1.24, "Au3": -0.89, "Au4": -1.38, "Au5": -1.09, "Zn1": -0.11, "Zn2": -0.16, "Zn3": -0.01}, "mean_basin_volumes_Å3": {"La": 22.2, "Au": 27.2, "Zn": 17.9}}, "structure": {"cell": {"a": 7.418, "b": 4.648, "c": 8.076, "beta": 90.5}, "sites": [["La", "1a", 0, 0, 0], ["La", "1a", 0.4975, 0, 0.0554], ["La", "1b", 0.0065, 0.5, 0.5466], ["La", "1b", 0.5108, 0.5, 0.4952], ["Au", "1a", 0.2332, 0, 0.3613], ["Au", "1a", 0.7165, 0, 0.7068], ["Au", "1a", 0.7838, 0, 0.3638], ["Au", "1b", 0.2804, 0.5, 0.859], ["Au", "1b", 0.7805, 0.5, 0.1681], ["Zn", "1a", 0.2986, 0, 0.6937], ["Zn", "1b", 0.215, 0.5, 0.1916], ["Zn", "1b", 0.7009, 0.5, 0.8513]], "relaxed_in": "r²SCAN", "starting_structure": "a guess, made by putting other elements into another crystal's structure, and relaxing or resizing it with learned potentials"}, "ground_state": {"method": "r²SCAN", "program": "our DFT code", "energy_above_hull_meV_per_atom": 7, "magnetic_order": "none"}, "run_times": {"this_property": ["Our DFT code, r²SCAN single point with Bader charges (12 atoms, 320 k-points): 44 s on 16 vCPUs (AMD EPYC)."]}}